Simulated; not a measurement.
{"formula": "Ag13Al5", "space_group": "Pm", "property": "orbital make-up of the electronic states", "method": {"name": "r²SCAN, with Löwdin's projections of the states", "program": "our DFT code", "known_error": "In our tests on 61 crystals, our DFT code and VASP agreed within 0.05 eV on a centre and 1 point on a share nine times in ten, but another choice of orbitals often changes a share by 10 to 60% of itself, and typically moves a centre by 0.1 eV, or by 0.3 for an early metal's d and 0.7 for a metal's p."}, "notes": ["Our DFT code projects the states on free atoms' orbitals, made orthogonal by Löwdin's method, and our own script averages over energy, so counts and shares are approximate.", "A shell's centre is the mean energy of the middle 80% of its filled states, over all its element's atoms, and its marks are the means around their 10% and 90% points. Its count includes its share of the bonds, so a formally empty shell has one too.", "Energies are from the Fermi level, and states are counted down to −12 eV, or −17 for Al 3p. A shell may have gaps between its marks, so its centre is a mean and needn't be a level. Weight in a distant band can pull a mark far out, and the centre too.", "Densities of states are of both spins, and are converged to about 5%, except beside narrow peaks and in dips. Those at the Fermi level are averaged over about 0.1 eV, so beside a steep edge they take in its tail."], "caution": "Some of these results are doubtful; see the notes after them.", "values": {"filled_shells": {"Ag 4d": {"electrons_per_atom": 9.8, "centre_eV": -5.37, "lower_mark_eV": -6.7, "upper_mark_eV": -3.9}, "Al 3p": {"electrons_per_atom": 2.6, "centre_eV": -3.75, "lower_mark_eV": -7.3, "upper_mark_eV": -0.7}}, "states_at_the_fermi_level_per_eV_per_atom": 0.22, "mean_states_per_eV_per_atom_in_ranges_from_the_fermi_level": {"−1.5 to 0 eV": 0.27, "−0.3 to 0 eV": 0.22, "0 to 0.3 eV": 0.22, "0 to 1.5 eV": 0.24}, "shares_at_the_fermi_level_percent": {"Al 3p": 45, "Ag 4d": 14, "the rest": 41}, "states_at_the_fermi_level_per_eV_per_atom_of_its_element": {"Ag 4d": 0.042, "Al 3p": 0.35}}, "structure": {"cell": {"a": 7.737, "b": 2.887, "c": 13.378, "beta": 89.99}, "sites": [["Ag", "1a", 0, 0, 0], ["Ag", "1a", 0.0017, 0, 0.3017], ["Ag", "1a", 0.0512, 0, 0.6547], ["Ag", "1a", 0.3556, 0, 0.3185], ["Ag", "1a", 0.5006, 0, 0.8013], ["Ag", "1a", 0.5078, 0, 0.5058], ["Ag", "1a", 0.5587, 0, 0.1479], ["Ag", "1b", 0.1635, 0.5, 0.474], ["Ag", "1b", 0.1698, 0.5, 0.8358], ["Ag", "1b", 0.217, 0.5, 0.1453], ["Ag", "1b", 0.6695, 0.5, 0.9663], ["Ag", "1b", 0.6797, 0.5, 0.3365], ["Ag", "1b", 0.7209, 0.5, 0.6538], ["Al", "1a", 0.3533, 0, 0.9856], ["Al", "1a", 0.8513, 0, 0.8187], ["Al", "1a", 0.8537, 0, 0.4853], ["Al", "1b", 0.3514, 0.5, 0.6504], ["Al", "1b", 0.8553, 0.5, 0.1528]], "relaxed_in": "r²SCAN", "starting_structure": "a guess, made by putting other elements into another crystal's structure, and relaxing or resizing it with learned potentials"}, "ground_state": {"method": "r²SCAN", "program": "our DFT code", "energy_above_hull_meV_per_atom": 14, "magnetic_order": "none"}, "notes_on_the_results": {"notes": ["Within 1.5 eV of the Fermi level the density of states, per eV and atom and averaged over about 0.1 eV, is highest (0.31) at −0.95 eV. Within 1.5 eV of the Fermi level it is lowest (0.20) at +1.45 eV.", "The rest of the states lies in shells that aren't named, such as most elements' outer s, or in no orbital, as between the atoms. At the Fermi level it is so large that the named shells are a poor description. Most metals' empty p shells aren't projected on, so their neighbours' counts and shares take in part of that weight."]}, "run_times": {"this_property": ["Our DFT code, r²SCAN single point with density of states (18 atoms, 180 k-points, 1,035-point k-mesh for the density of states): 4.3 min on 16 vCPUs (Intel Xeon)."]}}